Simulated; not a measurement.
{"material": "R-3m Bi(01-12) on Fd-3m Ca₂Ta₂O₇(100)", "family": "metals on semiconductors and insulators", "design": {"substrate": "Ca2Ta2O7", "film": "Bi", "fit": 1}, "method": "One abrupt interface between two stoichiometric slabs in vacuum, at 0 K, with the film strained to the substrate. Indices are on the axes of each space group's standard setting. Each crystal was relaxed beforehand in r²SCAN+rVV10 in VASP. The learned potential PET-MAD ranked its faces and endings, and with D3 chose the arrangement, and but for magnetic metals and some other magnets set the film's thinning and inner displacements and each slab's far face, which DFT holds as they are. r²SCAN+rVV10 in our DFT code (PAW, 480 eV, dipole correction) relaxed up to 6 Å on each side of the interface, and the same atoms of each slab alone, for up to three pairs of endings. The values are those of the pair with the highest work of separation less the cost of its two cuts, which is the potential's less what the bare slabs gain in DFT. That pair's bare substrate is then looked up in a table, made once beforehand, of the slabs that this library's calculations relaxed for the same cut of that face. The lowest in the same cell and on the same k-mesh is taken, unless one on another mesh, or in a smaller cell that tiles this one, is clearly lower. Any with more paired anions is passed over. The table's slab is run as it stands, in this cell and on this k-mesh, and here it's 0.23 J/m² lower than the search's own. So the work of separation, the substrate's bare levels and the dipole are that slab's. The bare film is the search's own, and may not be its lowest. The film is then joined to that slab again, as it is wherever under 0.5 J/m² of work is left. On that build the new cell ends 0.12 J/m² below the first, so it's reported, and its positions from the learned potential are that placing's. The single points of both bare slabs are then that build's too, as are the bulk runs that line the slabs up. HSE06's edges are from an earlier build, and keep the places that they have there against the middle of r²SCAN+rVV10's gap. Band edges are those of the unstrained bulk crystals in HSE06, plus any spin–orbit shift, lined up by the atoms' potentials in each slab's middle, and followed to the interface along any field there. The spin–orbit shifts of Ca₂Ta₂O₇ are from r²SCAN in VASP.", "check_against_measurements": {"summary": "The barriers were compared with published measurements on 249 pairs, whatever face was measured and with a pair's two barriers related by its measured gap, and were 0.45 eV off for electrons and 0.53 for holes (root mean square), with the largest misses on wide gaps. Their differences between two substrates under one metal beat predicting none, though for electrons only narrowly without the gaps of over 5 eV, but those between two metals on one substrate didn't: they were 0.44 eV off against 0.38, though 70% of those measured at 0.2 eV or more had the right sign. The works were compared with those of 62 pairs, mostly from liquid drops on ceramics or glass and then raised by 28% (the median by which the solid metals' calculated surface energies exceed their liquids' measured surface tensions), and were 0.76 J/m² too high on average, most of all on nitrides, SiC and diamond, and their differences were worse than predicting none (1.04 against 0.54 J/m²). The dipole is unchecked. Where two metals' barriers were calculated to differ by 0.65 eV or more, the measured difference was typically a third of that, so a ranking of metals is the calculation's, and may not hold in real contacts. The 25 electron barriers that were calculated at 0.6 eV or less, with 1.5 eV or more for holes, were 0.5 eV too low on average. About a fifth of the library was added after this comparison: most of its magnets, ordered alloys and semimetals, every crystal of over 24 atoms, and those with Pr, Nd or a noble gas. Eleven electron barriers with those metals, seven of them Cr's, were then 0.77 eV off, or 0.43 without Cr on BN, which was 2.2 eV too low. Three more were stopped unfinished.", "properties": {"electron barrier": {"bar": "missed, with an error in a change of substrate of 0.63 eV, against a bar of 0.40 and 1.31 for predicting no change", "least_change_taken_as_resolved": "0.65 eV"}, "hole barrier": {"bar": "missed, with an error in a change of substrate of 0.80 eV, against a bar of 0.40 and 1.71 for predicting no change", "least_change_taken_as_resolved": "0.8 eV"}}, "failed": {"a barrier's change between two metals on one substrate": "an error of 0.44 eV, against a bar of 0.40 and 0.38 for predicting no change", "work of separation": "an error in a change of 1.04 J/m², against a bar of 0.45 and 0.54 for predicting no change"}}, "known_limit": "Against measurements of liquid metals on crystals with a gap, this method's works of separation did worse than predicting no change. They are those of ideal, clean faces, and can be many times the measured ones, above all on diamond, SiC and nitrides. Our DFT code often warns that a k-mesh, which is shifted off Γ, lacks the crystal's symmetry. For 107 bulk crystals with that warning, the HSE06 gaps were within 0.1 eV of VASP's. Its effect on the slabs is untested.", "warnings": ["So thin a slab of Bi(01-12) tends to pair its four planes into two bilayers, and then lacks the bulk's interior.", "Nothing tests how far the two crystals would react in time, or whether this interface could be grown. Other faces, endings or oxygen contents can give very different values."], "caution": "Some of these results are doubtful; see the notes after them.", "substrate": {"formula": "Ca2Ta2O7", "space_group": "Fd-3m", "lattice_lengths_A": [10.412, 10.412, 10.412], "face": "(100)", "cells_in_the_ending": 1, "outer_planes_before_relaxing": "O, CaTa at 1.3 Å, O at 2.0 Å, O₄ at 2.6 Å (the cut goes through a plane of O₅, and leaves it partly filled, with O)", "on_the_relaxed_bare_face": "each element's outermost atom lies at a depth of 0.0 Å for O, 1.7 Å for Ta and 1.9 Å for Ca", "hse06_gap_eV": 3.71, "r2scan_rvv10_gap_without_spin_orbit_coupling_eV": 2.8, "spin_orbit_coupling_included": true, "bare_ionisation_energy_eV": 6.94, "bare_electron_affinity_eV": 3.22}, "film": {"formula": "Bi", "space_group": "R-3m", "lattice_lengths_A": [4.524, 4.524, 12.052], "face": "(01-12)", "cells_in_the_ending": 1, "outer_planes_before_relaxing": "Bi₂, Bi₂ at 3.4 Å", "note": "The lattice lengths are the unstrained crystal's, and the bare levels the strained film's.", "bare_work_function_eV": 4.21}, "fit": "5 cells of Bi(01-12) on 2 of Ca₂Ta₂O₇(100), with [4-3-11] along [001], in 108.4 Å² and 194 atoms; the film is strained by +2.9% and −2.8% in the plane and +0.3% along its normal", "values": {"electron_barrier_eV": 0.97, "hole_barrier_eV": 2.75, "work_of_separation_J_per_m2": 0.26, "shortest_distance_across_A": 2.66, "interface_dipole_eV": 0.02}, "standard_errors": {}, "definitions": {"electron_barrier_eV": "The substrate's conduction edge less the Fermi level.", "hole_barrier_eV": "The Fermi level less the substrate's valence edge.", "work_of_separation_J_per_m2": "The energy to part the interface into two relaxed slabs, with the film still strained.", "shortest_distance_across_A": "The shortest distance between an atom of the substrate and one of the film.", "interface_dipole_eV": "How far joining raises the film's levels against the substrate's, from where a common vacuum level puts them."}, "search": ["the learned potential PET-MAD, with D3's dispersion, relaxed 64 placings, and has a work of separation of 0.34 J/m² for the first joined cell, against its own bare slabs", "Ca₂Ta₂O₇ ends, before relaxing and in one cell of its face, in O, CaTa at 1.3 Å, O at 2.0 Å, O₄ at 2.6 Å (the cut goes through a plane of O₅, and leaves it partly filled, with O)", "Bi ends, before relaxing and in one cell of its face, in Bi₂, Bi₂ at 3.4 Å"], "other_endings": [], "bonding": "shortest distance across 2.66 Å (Bi–O, the film's atom first); contacts within 1.17 times their covalent radii and 0.7 Å of both atoms' shortest: Bi–Ca 0.9 per nm² at 3.79 Å", "structure": {"cell_A": [[7.362, 7.362, 0.0], [-7.362, 7.362, 0.0], [0.0, 0.0, 46.08]], "symbols": "O Ca Ta O O O O O O Ca Ca Ta Ta O O O O O O O Ca Ca Ta Ta O O O O O O O Ca Ca Ta Ta O O O O O O O Ca Ca Ta Ta O O O O O O O Ca Ca Ta Ta O O O O O O O Ca Ca Ta Ta O O O O O O Ca Ta O O Ca Ta O O O O O O Ca Ca Ta Ta O O O O O O O Ca Ca Ta Ta O O O O O O O Ca Ca Ta Ta O O O O O O O Ca Ca Ta Ta O O O O O O O Ca Ca Ta Ta O O O O O O O Ca Ca Ta Ta O O O O O O Ca Ta O Bi Bi Bi Bi Bi Bi Bi Bi Bi Bi Bi Bi Bi Bi Bi Bi Bi Bi Bi Bi Bi Bi Bi Bi Bi Bi Bi Bi Bi Bi Bi Bi Bi Bi Bi Bi Bi Bi Bi Bi", "substrate_atoms": 154, "positions_from_the_learned_potential_A": [[-1.16, 9.12, 6.8], [-3.32, 9.03, 8.12], [-0.05, 1.8, 8.21], [0.44, 3.46, 8.68], [-3.66, 10.64, 9.35], [-1.38, 8.85, 9.47], [-5.91, 7.99, 8.75], [-1.25, 13.25, 9.3], [-3.6, 7.37, 9.84], [1.92, 3.75, 10.54], [-1.73, 11.15, 10.39], [-1.72, 7.13, 10.48], [-5.38, 7.48, 10.57], [-7.23, 7.34, 11.22], [0.04, 3.69, 11.83], [-5.11, 8.91, 11.7], [5.16, 5.87, 11.87], [2.34, 5.91, 11.63], [-2.21, 8.7, 11.92], [3.67, 3.7, 12.44], [-0.01, 5.5, 13.14], [-0.01, 1.84, 13.08], [-3.57, 9.22, 13.08], [3.69, 5.52, 13.14], [-3.68, 7.36, 13.81], [0.0, 0.0, 14.41], [-2.26, 9.62, 14.41], [2.26, 5.1, 14.41], [-2.26, 12.46, 14.41], [-5.1, 9.62, 14.41], [0.0, 3.68, 15.0], [-1.84, 7.36, 15.71], [-5.52, 7.36, 15.71], [1.84, 3.68, 15.71], [-1.84, 11.04, 15.71], [3.68, 3.68, 16.42], [-3.68, 7.36, 17.01], [-1.42, 12.46, 17.01], [1.42, 2.26, 17.01], [-1.42, 9.62, 17.01], [1.42, 5.1, 17.01], [0.0, 0.0, 17.61], [-3.68, 9.2, 18.31], [3.68, 5.52, 18.31], [-0.0, 5.52, 18.31], [0.0, 1.84, 18.31], [0.0, 3.68, 19.02], [-3.68, 11.04, 19.62], [1.42, 5.94, 19.62], [-1.42, 8.78, 19.62], [-5.94, 8.78, 19.62], [-1.42, 13.3, 19.62], [-3.68, 7.36, 20.21], [1.84, 3.59, 20.9], [-1.83, 11.02, 20.88], [-1.86, 7.35, 20.9], [-5.49, 7.26, 21.01], [-0.02, 0.03, 21.58], [0.02, 3.71, 22.23], [-5.16, 8.81, 22.22], [5.16, 5.95, 22.21], [2.22, 5.98, 22.22], [-2.22, 8.8, 22.21], [3.63, 3.69, 22.73], [0.06, 5.63, 23.49], [0.11, 1.75, 23.33], [-3.67, 9.16, 23.46], [3.72, 5.53, 23.43], [-3.65, 7.38, 24.15], [-7.07, 7.37, 24.64], [2.4, 5.08, 24.94], [4.93, 4.99, 24.84], [-2.45, 9.76, 24.84], [-4.98, 9.68, 24.93], [2.12, 7.28, 25.81], [3.64, 3.69, 25.69], [3.61, 3.7, 27.43], [-1.16, 1.76, 6.8], [4.04, 9.03, 8.12], [-0.05, 9.16, 8.21], [0.44, 10.82, 8.68], [3.7, 10.64, 9.35], [-1.38, 1.49, 9.47], [1.46, 7.99, 8.75], [-1.25, 5.89, 9.3], [3.76, 7.37, 9.84], [1.92, 11.11, 10.54], [-1.73, 3.79, 10.39], [5.65, 7.13, 10.48], [1.98, 7.48, 10.57], [0.13, 7.34, 11.22], [0.04, 11.06, 11.83], [2.26, 8.91, 11.7], [-2.2, 5.87, 11.87], [-5.03, 5.91, 11.63], [5.15, 8.7, 11.92], [-3.69, 3.7, 12.44], [-0.01, 12.86, 13.14], [-0.01, 9.2, 13.08], [3.79, 9.22, 13.08], [-3.67, 5.52, 13.14], [3.68, 7.36, 13.81], [0.0, 7.36, 14.41], [-2.26, 2.26, 14.41], [2.26, 12.46, 14.41], [-2.26, 5.1, 14.41], [2.26, 9.62, 14.41], [-0.0, 11.04, 15.0], [5.52, 7.36, 15.71], [1.84, 7.36, 15.71], [1.84, 11.04, 15.71], [-1.84, 3.68, 15.71], [-3.68, 3.68, 16.42], [3.68, 7.36, 17.01], [-1.42, 5.1, 17.01], [1.42, 9.62, 17.01], [-1.42, 2.26, 17.01], [1.42, 12.46, 17.01], [0.0, 7.36, 17.61], [3.68, 9.2, 18.31], [-3.68, 5.52, 18.31], [0.0, 12.88, 18.31], [-0.0, 9.2, 18.31], [-0.0, 11.04, 19.02], [3.68, 11.04, 19.62], [-5.94, 5.94, 19.62], [-1.42, 1.42, 19.62], [1.42, 8.78, 19.62], [-1.42, 5.94, 19.62], [3.68, 7.36, 20.21], [1.81, 11.15, 20.97], [-1.8, 3.75, 20.9], [5.54, 7.36, 20.88], [1.8, 7.33, 20.88], [-0.0, 7.36, 21.57], [-0.05, 11.07, 22.19], [2.19, 8.87, 22.2], [-2.24, 5.94, 22.19], [-5.05, 5.93, 22.25], [5.14, 8.83, 22.31], [3.62, 11.05, 23.02], [-0.21, 12.79, 23.7], [-0.31, 9.33, 23.68], [3.57, 9.15, 23.37], [-3.34, 5.48, 23.77], [3.71, 7.37, 24.11], [0.53, 7.52, 24.58], [-4.65, 5.31, 25.32], [-1.88, 5.04, 24.67], [2.99, 9.51, 25.24], [0.35, 10.99, 25.13], [-5.37, 7.49, 25.77], [1.98, 11.01, 25.93], [1.81, 10.9, 27.66], [4.81, 9.78, 39.28], [1.54, 8.41, 39.23], [1.79, 8.34, 36.19], [4.43, 9.9, 36.21], [3.34, 5.31, 32.82], [1.59, 8.39, 32.74], [1.87, 8.24, 29.65], [4.51, 9.86, 29.74], [-5.5, 8.3, 39.28], [5.95, 6.94, 39.23], [6.2, 6.86, 36.19], [-5.87, 8.43, 36.21], [0.39, 11.2, 32.82], [6.01, 6.91, 32.74], [6.29, 6.77, 29.65], [-5.8, 8.39, 29.74], [-1.08, 6.83, 39.28], [-4.35, 5.46, 39.23], [-4.1, 5.39, 36.19], [-1.46, 6.96, 36.21], [4.81, 9.73, 32.82], [-4.3, 5.44, 32.74], [-4.02, 5.3, 29.65], [-1.38, 6.92, 29.74], [3.34, 5.36, 39.28], [0.06, 3.99, 39.23], [0.31, 3.92, 36.19], [2.96, 5.49, 36.21], [-5.5, 8.25, 32.82], [0.12, 3.97, 32.74], [0.4, 3.83, 29.65], [3.04, 5.44, 29.74], [0.39, 11.25, 39.28], [-2.88, 9.88, 39.23], [-2.63, 9.81, 36.19], [0.02, 11.38, 36.21], [-1.08, 6.78, 32.82], [-2.82, 9.86, 32.74], [-2.55, 9.72, 29.65], [0.09, 11.33, 29.74]], "relaxed_positions_A": [[-1.16, 9.12, 6.8], [-3.32, 9.03, 8.12], [-0.05, 1.8, 8.21], [0.44, 3.46, 8.68], [-3.66, 10.64, 9.35], [-1.38, 8.85, 9.47], [-5.91, 7.99, 8.75], [-1.25, 13.25, 9.3], [-3.6, 7.37, 9.84], [1.92, 3.75, 10.54], [-1.73, 11.15, 10.39], [-1.72, 7.13, 10.48], [-5.38, 7.48, 10.57], [-7.23, 7.34, 11.22], [0.04, 3.69, 11.83], [-5.11, 8.91, 11.7], [5.16, 5.87, 11.87], [2.34, 5.91, 11.63], [-2.21, 8.7, 11.92], [3.67, 3.7, 12.44], [-0.01, 5.5, 13.14], [-0.01, 1.84, 13.08], [-3.57, 9.22, 13.08], [3.69, 5.52, 13.14], [-3.68, 7.36, 13.81], [0.0, 0.0, 14.41], [-2.26, 9.62, 14.41], [2.26, 5.1, 14.41], [-2.26, 12.46, 14.41], [-5.1, 9.62, 14.41], [0.0, 3.68, 15.0], [-1.84, 7.36, 15.71], [-5.52, 7.36, 15.71], [1.84, 3.68, 15.71], [-1.84, 11.04, 15.71], [3.68, 3.68, 16.42], [-3.68, 7.36, 17.01], [-1.42, 12.46, 17.01], [1.42, 2.26, 17.01], [-1.42, 9.62, 17.01], [1.42, 5.1, 17.01], [0.0, 0.0, 17.61], [-3.68, 9.2, 18.31], [3.68, 5.52, 18.31], [0.0, 5.52, 18.31], [0.0, 1.84, 18.31], [0.0, 3.68, 19.02], [-3.68, 11.04, 19.62], [1.42, 5.94, 19.62], [-1.42, 8.78, 19.62], [-5.94, 8.78, 19.62], [-1.42, 13.3, 19.62], [-3.68, 7.36, 20.21], [1.84, 3.59, 20.91], [-1.83, 11.02, 20.89], [-1.86, 7.35, 20.9], [-5.49, 7.26, 21.0], [-0.02, 0.03, 21.59], [0.02, 3.71, 22.24], [-5.17, 8.81, 22.22], [5.15, 5.95, 22.21], [2.22, 5.98, 22.22], [-2.24, 8.79, 22.21], [3.62, 3.69, 22.75], [0.07, 5.63, 23.52], [0.11, 1.75, 23.36], [-3.68, 9.15, 23.47], [3.71, 5.54, 23.43], [-3.66, 7.38, 24.18], [-7.05, 7.38, 24.66], [2.43, 5.07, 24.96], [4.97, 4.99, 24.82], [-2.41, 9.76, 24.83], [-4.95, 9.69, 24.96], [2.11, 7.26, 25.9], [3.71, 3.7, 25.66], [3.77, 3.72, 27.41], [-1.16, 1.76, 6.8], [4.04, 9.03, 8.12], [-0.05, 9.16, 8.21], [0.44, 10.82, 8.68], [3.7, 10.64, 9.35], [-1.38, 1.49, 9.47], [1.46, 7.99, 8.75], [-1.25, 5.89, 9.3], [3.76, 7.37, 9.84], [1.92, 11.11, 10.54], [-1.73, 3.79, 10.39], [5.65, 7.13, 10.48], [1.98, 7.48, 10.57], [0.13, 7.34, 11.22], [0.04, 11.06, 11.83], [2.26, 8.91, 11.7], [-2.2, 5.87, 11.87], [-5.03, 5.91, 11.63], [5.15, 8.7, 11.92], [-3.69, 3.7, 12.44], [-0.01, 12.86, 13.14], [-0.01, 9.2, 13.08], [3.79, 9.22, 13.08], [-3.67, 5.52, 13.14], [3.68, 7.36, 13.81], [0.0, 7.36, 14.41], [-2.26, 2.26, 14.41], [2.26, 12.46, 14.41], [-2.26, 5.1, 14.41], [2.26, 9.62, 14.41], [0.0, 11.04, 15.0], [5.52, 7.36, 15.71], [1.84, 7.36, 15.71], [1.84, 11.04, 15.71], [-1.84, 3.68, 15.71], [-3.68, 3.68, 16.42], [3.68, 7.36, 17.01], [-1.42, 5.1, 17.01], [1.42, 9.62, 17.01], [-1.42, 2.26, 17.01], [1.42, 12.46, 17.01], [0.0, 7.36, 17.61], [3.68, 9.2, 18.31], [-3.68, 5.52, 18.31], [0.0, 12.88, 18.31], [0.0, 9.2, 18.31], [0.0, 11.04, 19.02], [3.68, 11.04, 19.62], [-5.94, 5.94, 19.62], [-1.42, 1.42, 19.62], [1.42, 8.78, 19.62], [-1.42, 5.94, 19.62], [3.68, 7.36, 20.21], [1.81, 11.15, 20.97], [-1.8, 3.75, 20.9], [5.54, 7.36, 20.88], [1.8, 7.33, 20.88], [-0.0, 7.36, 21.58], [-0.05, 11.07, 22.18], [2.2, 8.86, 22.21], [-2.25, 5.94, 22.19], [-5.06, 5.93, 22.25], [5.13, 8.83, 22.32], [3.61, 11.04, 23.05], [-0.2, 12.82, 23.66], [-0.3, 9.3, 23.64], [3.57, 9.14, 23.39], [-3.34, 5.49, 23.77], [3.71, 7.37, 24.14], [0.56, 7.52, 24.59], [-4.67, 5.31, 25.31], [-1.88, 5.06, 24.69], [2.99, 9.52, 25.26], [0.35, 10.99, 25.06], [-5.39, 7.51, 25.88], [1.95, 11.02, 25.88], [1.68, 10.99, 27.63], [4.83, 9.75, 39.23], [1.55, 8.38, 39.18], [1.8, 8.31, 36.14], [4.45, 9.88, 36.16], [3.37, 5.29, 32.82], [1.62, 8.36, 32.73], [1.92, 8.22, 29.56], [4.56, 9.84, 29.64], [-5.48, 8.28, 39.23], [5.97, 6.91, 39.18], [6.22, 6.83, 36.14], [-5.86, 8.4, 36.16], [0.43, 11.17, 32.89], [6.05, 6.87, 32.61], [6.32, 6.7, 29.49], [-5.78, 8.38, 29.6], [-1.06, 6.8, 39.23], [-4.34, 5.44, 39.18], [-4.09, 5.36, 36.14], [-1.44, 6.93, 36.16], [4.85, 9.69, 32.72], [-4.27, 5.41, 32.74], [-3.99, 5.28, 29.65], [-1.36, 6.9, 29.7], [3.35, 5.33, 39.23], [0.08, 3.96, 39.18], [0.33, 3.89, 36.14], [2.98, 5.46, 36.16], [-5.47, 8.23, 32.76], [0.17, 3.94, 32.65], [0.42, 3.83, 29.55], [3.08, 5.42, 29.71], [0.41, 11.22, 39.23], [-2.86, 9.85, 39.18], [-2.62, 9.78, 36.14], [0.03, 11.35, 36.16], [-1.04, 6.75, 32.78], [-2.79, 9.83, 32.76], [-2.55, 9.69, 29.68], [0.14, 11.26, 29.78]], "largest_force_eV_per_A": 0.059}, "notes_on_the_results": {"warnings": ["Ca₂Ta₂O₇'s bare levels, and so the dipole, are those of its partly filled plane, and may be far from a real surface's. So may the line-up, where the crystals hardly bond.", "The joined cell has rearranged, moving an atom of O in Ca₂Ta₂O₇ by 2.8 Å, and another search could end elsewhere.", "Alone, the slab of Ca₂Ta₂O₇ has rearranged, moving an atom of O by 2.8 Å, much as in the joined cell. Its bare levels are that slab's, and the work is measured against it.", "The comparison with measurements had each search's own bare slabs and joined cell, so it doesn't test a work that is found this way."]}, "run_times": ["structure search with the learned potential PET-MAD and D3 (194 atoms): 519 s on 16 vCPUs (AMD EPYC).", "r²SCAN+rVV10 potentials and edges of a bulk crystal in our DFT code (22 atoms): 8 s on 16 vCPUs (AMD EPYC).", "HSE06 band edges of a bulk crystal in our DFT code (22 atoms): 15 s on 60 vCPUs (Intel Xeon).", "r²SCAN+rVV10 relaxation of a slab in our DFT code, 3 runs (40 to 194 atoms): 79 to 2,304 s each on 16 vCPUs (AMD EPYC, Intel Xeon).", "r²SCAN+rVV10 single point of a slab in our DFT code (194 atoms): 590 s on 60 vCPUs (Intel Xeon).", "r²SCAN+rVV10 single point of a slab in our DFT code, 2 runs (40 to 154 atoms): 122 to 853 s each on 16 vCPUs (Intel Xeon).", "r²SCAN+rVV10 single point of the table's slab in our DFT code (154 atoms): 617 s on 16 vCPUs (Intel Xeon).", "r²SCAN+rVV10 single point of a slab in our DFT code, 3 runs (154 to 194 atoms): 246 to 1,257 s each on 32 vCPUs (AMD EPYC, Intel Xeon).", "r²SCAN+rVV10 single point of a slab in our DFT code (40 atoms): 173 s on 16 vCPUs (Intel Xeon).", "potentials and band edges of a bulk crystal in our DFT code, in r²SCAN+rVV10 (22 atoms): 11 s on 16 vCPUs (Intel Xeon).", "search of a film's placings with the learned potential PET-MAD and D3 (194 atoms): 91 s on 16 vCPUs (Intel Xeon).", "r²SCAN+rVV10 relaxation of a slab in our DFT code (194 atoms): 451 s on 32 vCPUs (Intel Xeon).", "HSE06 band edges of Ca₂Ta₂O₇, at listed points and over the zone, in our DFT code (22 atoms): 35 s on 16 vCPUs (AMD EPYC)."]}